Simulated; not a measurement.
{"formula": "Y4MgRh3O12", "space_group": "P-1", "property": "a calculation that gave no result", "of": {"calculation": "a search for hops in a learned potential", "settings": {"ion": "O", "by": "interstitial"}}, "method": {"name": "a search for hops in a learned potential, for the crystal as relaxed in r²SCAN", "program": "UPET 0.3.1, and the DFT code"}, "notes": ["The remaining notes are on the crystal's structure and ground state.", "Without a U, r²SCAN can turn an insulating oxide or halide with moments into a metal.", "r²SCAN can give a metal moments that are too large, or that the real one lacks, and can choose the wrong order."], "caution": "The crystal's structure or ground state is in some doubt; see the notes after the results.", "structure": {"cell": {"a": 5.251, "b": 5.691, "c": 7.605, "alpha": 89.88, "beta": 90.47, "gamma": 90.66}, "sites": [["Y", "2i", 0.0276, 0.4202, 0.7599], ["Y", "2i", 0.4787, 0.9255, 0.7589], ["Mg", "1a", 0, 0, 0], ["Rh", "1b", 0, 0, 0.5], ["Rh", "1e", 0.5, 0.5, 0], ["Rh", "1h", 0.5, 0.5, 0.5], ["O", "2i", 0.1202, 0.9537, 0.2523], ["O", "2i", 0.1854, 0.6914, 0.9473], ["O", "2i", 0.1871, 0.6953, 0.5679], ["O", "2i", 0.3156, 0.1942, 0.5639], ["O", "2i", 0.3182, 0.1922, 0.9441], ["O", "2i", 0.3741, 0.4518, 0.2494]], "relaxed_in": "r²SCAN", "starting_structure": "a guess, made by putting other elements into another crystal's structure, and relaxing or resizing it with learned potentials"}, "ground_state": {"method": "r²SCAN", "program": "dft", "energy_above_hull_meV_per_atom": 10, "magnetic_order": "ferromagnetic", "kind_of_order_is_decided_in_this_method": false}, "notes_on_the_results": {"notes": ["No barrier is given for interstitial O, since the search in the learned potential failed to reach the saddle of a hop that may decide the barrier. So DFT had no sound path to calculate. The search ran in the learned potential PET-OMat, in a supercell of 80 atoms that repeats every 10.5 Å, with the crystal's lattice held. The interstitial and its saddles were then relaxed again in a cell of 320 atoms (15.4 Å), whose energies are given. The interstitial can rest in several forms. Form A is at (0.17, 0.58, 0.51), with 1 Rh at 1.93 Å and 1 O at 1.44 Å. Form B, which is 0.12 eV higher, is at (0.04, 0.69, 0.53), with 1 Rh at 1.93 Å and 1 O at 1.43 Å. Form C, which is 0.24 eV higher, is at (0.33, 0.08, 0.52), with 1 Rh at 1.92 Å and 1 O at 1.44 Å. Form D, which is 0.37 eV higher, is at (0.46, 0.19, 0.53), with 1 Rh at 1.93 Å and 1 O at 1.43 Å. Form E, which is 0.42 eV higher, is at (0.87, 0.22, 0.15), with 1 Mg at 1.96 Å and 1 O at 1.44 Å. Form F, which is 0.50 eV higher, is at (0.22, 0.85, 0.20), with 1 Mg at 2.12 Å, 2 Y at 2.18 Å and 1 O at 1.47 Å. Form G, which is 0.53 eV higher, is at (0.98, 0.32, 0.04), with 1 Mg at 1.97 Å and 1 O at 1.43 Å. Form J, which is 0.68 eV higher, is at (0.36, 0.59, 0.30), with 1 Rh at 1.89 Å and 1 O at 1.44 Å. Form K, which is 0.83 eV higher, is at (0.13, 0.10, 0.20), with 1 Mg at 1.92 Å and 1 O at 1.44 Å. Form M, which is 1.03 eV higher, is at (0.48, 0.05, 0.52), with 2 Y at 2.16 to 2.23 Å and 1 O at 1.47 Å. Form H is 0.56 eV higher, I is 0.65 eV higher, L is 0.93 eV higher, N is 1.05 eV higher, O is 1.13 eV higher and P is 1.15 eV higher. Energies are counted from the interstitial's lowest form. The interstitial's lowest hops are one from form A to form B, in which 2 atoms move together, by 0.81 and 0.80 Å, with its saddle at 0.73 eV; one from form C to form D, in which 2 atoms move together, by 0.81 and 0.77 Å, at 0.95 eV; one from form F to form K, in which 2 atoms move together, by 0.92 and 0.90 Å, at 1.13 eV; one from form J to form K, in which 2 atoms move together, by 2.42 and 0.88 Å, at 1.16 eV; one from form E to form G, in which 2 atoms move together, by 0.92 and 0.87 Å, at 1.29 eV. Of 80 candidate hops, 32 were followed to a saddle. The search dropped 3 of the 80 beforehand, for lying over about 5 eV halfway or for sliding to another resting place. As the potential relaxes them, without DFT, the hops that it followed to a saddle cross the crystal along [110] at 1.58 eV, which is at best an upper limit. That figure doesn't count as a value. As the potential relaxes it, a form of the interstitial has equivalent places 0.7 Å apart, which the search counts as one. No saddle was sought for the step between them, so if the path needs that step, the barrier may be higher. Halfway along, and roughly relaxed by the potential in the smaller cell, 2 hops whose saddles weren't reached lie at 0.59 eV and 1.02 eV. The search broke down there, so that is no result. Their bands had their highest images at 40.40 eV and 22.99 eV when given up, which is no result either. Every barrier, place, length and energy here, but the perfect crystal's, comes from structures that the learned potential relaxed and DFT didn't. Fixed settings of the search for hops, unless a run says otherwise: BFGS relaxes the defect's forms to 0.015 eV/Å or for 150 steps, whichever comes first. Each hop is first relaxed halfway along, in up to 5 of the roomiest ways past the atoms in between. Only hops that may bear on a barrier, and a few more, get a band, by one of those ways. Another way gets one only if its middle lies below that band's top, so a lower way can be missed. A band starts with 5 to 9 images between its ends, and has springs of 1 eV/Å² and the improved tangent. FIRE moves it to 0.3 eV/Å or for 25 steps, and then, with its top image climbing and looser limits for the others, to 0.04 eV/Å or for 80 steps. A band that passes a resting place is split there. A top image that hasn't settled is then moved on its own, by BFGS. A hop is given up if its ends relax to other places, if over 0.12 eV/Å is left on its top image, or if an atom jumps over 2.2 Å between images. In a larger cell BFGS relaxes each form and saddle to 0.01 eV/Å or for 110 steps, with a saddle kept from moving along its unstable mode, or along its band if none is found. It counts as lost there if its fastest atom's distance to one of its 4 nearest neighbours changes by over 0.3 Å. Any band still running 120 minutes into the search is stopped, and so is any relaxation at 180 minutes. Fixed settings of the denser bands in PET-OMat: up to 12 hops that still have no saddle, and may decide the easiest path or the barrier that was asked for, get such bands from two starts, and keep the lower. Those have 7 to 35 images between their ends, whatever number the run has set, and springs of 5 eV/Å². FIRE moves them whole for up to 250 steps, and only then do their top images climb, by BFGS. They are given up 220 minutes into the search, and in this potential the search's other two limits on time are 180 minutes longer than usual. Within one search, any second potential only recalculates the energies, with no atom moved, and its figures aren't given here.", "The remaining notes are on the crystal's structure and ground state.", "The magnetic order is undecided, since the lowest states are too close to rank with confidence.", "The ground state's Fermi level lies about 0.2 eV below a gap of about 0.9 eV, with 1 hole between them for every 20 atoms."]}, "run_times": {"this_calculation": ["The learned potential PET-OMat, relaxations and nudged elastic bands for an interstitial's hops, then single points of the smaller cell in MACE-MPA-0 (81 atoms, at least 32 paths, minima and saddles relaxed again with 321 atoms): 4.9 h on 16 vCPUs (AMD EPYC)."]}}